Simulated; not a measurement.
{"formula": "Sr3InAlO6", "space_group": "R-3c", "property": "band gap", "method": {"name": "HSE06, without phonons or spin–orbit coupling, but for the values that name the coupling", "program": "dft"}, "notes": ["Coordinates of k are in the reciprocal axes of the conventional cell."], "structure": {"cell": {"a": 9.662, "c": 11.027}, "sites": [["Sr", "18e", 0.364, 0, 0.25], ["In", "6a", 0, 0, 0.25], ["Al", "6b", 0, 0, 0], ["O", "36f", 0.0201, 0.1694, 0.3922]], "relaxed_in": "r²SCAN", "starting_structure": "a guess, made by putting other elements into another crystal's structure, and relaxing or resizing it with learned potentials"}, "values": {"band_gap_eV": 4.46, "gap_type": "indirect", "valence_top_at": "zone-boundary point k = (0.5, 0.5, 0)", "conduction_bottom_at": "Γ", "least_direct_gap_eV": 4.62, "least_direct_gap_at": "Γ", "band_gap_with_spin_orbit_eV": 4.46}, "ground_state": {"method": "r²SCAN", "program": "dft", "energy_above_hull_meV_per_atom": 9, "band_gap_eV": 3.56, "magnetic_order": "none"}, "notes_on_the_results": {"notes": ["Spin–orbit coupling doesn't change the gap in r²SCAN on this structure, and so is taken not to change HSE06's."], "on_the_method": {"known_error": "In our tests on crystals other than halides to which it gave 4 to 6 eV, HSE06 missed 14 measured band gaps by 0.4 eV on average, nearly always too narrow, and 28 edges of absorption by as much, either way."}}, "run_times": {"this_property": ["HSE06 single point with band energies (22 atoms, 3×3×3 k-mesh, bands at 3 k-points): 25 s on 16 vCPUs (AMD EPYC).", "r²SCAN+SOC single point with band energies (22 atoms, 32 k-points, with a search for the band edges over many further k-points): 17 s on 16 vCPUs (AMD EPYC).", "Together these used 11 vCPU-minutes.", "Of these, the runs added for a study of the band edges with spin–orbit coupling (methods run: r²SCAN+SOC) used 4.5 vCPU-minutes.", "A calculation may also rest on runs that weren't added for it."]}}